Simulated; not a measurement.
{"series": "Paramagnetic pairs with Ti on a site of Zr in monoclinic ZrO₂, at the charge -1", "what_changes": "its partner (a small v is a vacancy)", "about": "These values are gathered from the members' own records, and the series may have further members that aren't given here. A pair of members is compared in the methods that have both. The methods disagree on it if two put it in opposite orders, each by more than any stated margin, and it's otherwise too close to tell if one is within that margin. Signs are counted likewise. A percentage is null where the mean size is within the margin. Agreement between methods doesn't show that they're right.", "quantities": [{"quantity": "the principal hyperfine coupling of ¹⁷O, for the shell and along the axis where it's largest in HSE06, in MHz", "methods_and_checks": ["These are calculated by DFT in VASP, in HSE06, a dielectric-dependent PBE0, r²SCAN and PBEsol, all at HSE06's static structure, with no spin–orbit coupling. Even in the hybrids, a small isotropic part can be off by tens of per cent or more for that reason, as each record's tests on radicals show. Each cell has one k-point. For the same spin density a coupling goes as 1/S. Against measured couplings, HSE06's median error in size was 7% for nuclei other than transition-metal guests' own, which passed our check, and 39% for those, which missed it: d³ and d⁵ ions were too small, and the d⁷ and d⁸ ions of Co, Ni and Cu too large."], "members": [{"member": "C_O, S = 1/2", "note": "on site 1 of O's 2 kinds (4 Zr at a mean 2.21 Å in the crystal); a small coupling of Zr is rough; the PAW file's error in its metal's a is large; never the lowest charge", "HSE06": -42.1, "DD-PBE0": -41.4, "r²SCAN": -44.1, "PBEsol": -38.3}, {"member": "Ca_Zr, S = 1/2", "note": "a small coupling of Zr is rough; never the lowest charge", "HSE06": -256.0, "DD-PBE0": -248.0, "r²SCAN": -275.0, "PBEsol": -201.0}, {"member": "F_O, S = 1", "note": "on site 2 of O's 2 kinds (3 Zr at a mean 2.09 Å in the crystal); a small coupling of Zr is rough; the PAW file's error in its metal's a is large", "HSE06": 4.41, "DD-PBE0": 4.27, "r²SCAN": 2.17, "PBEsol": 4.89}, {"member": "Hf_Zr, S = 1/2", "note": "a small coupling of Zr is rough; the PAW file's error in its metal's a is large", "HSE06": 7.13, "DD-PBE0": 7.0, "r²SCAN": 5.35, "PBEsol": 7.25}, {"member": "Mg_Zr, S = 1/2", "note": "a small coupling of Zr is rough; never the lowest charge", "HSE06": -298.0, "DD-PBE0": -289.0, "r²SCAN": -323.0, "PBEsol": -202.0}, {"member": "O_i, S = 1/2", "note": "a small coupling of Zr is rough; never the lowest charge", "HSE06": -249.0, "DD-PBE0": -241.0, "r²SCAN": -272.0, "PBEsol": -202.0}, {"member": "Si_Zr, S = 1/2", "note": "a small coupling of Zr is rough; the PAW file's error in its metal's a is large", "HSE06": 7.67, "DD-PBE0": 7.57, "r²SCAN": 6.46, "PBEsol": 7.93}, {"member": "Sr_Zr, S = 1/2", "note": "a small coupling of Zr is rough; never the lowest charge", "HSE06": -262.0, "DD-PBE0": -254.0, "r²SCAN": -282.0, "PBEsol": -207.0}, {"member": "v_O, S = 1/2", "note": "on site 2 of O's 2 kinds (3 Zr at a mean 2.09 Å in the crystal); a small coupling of Zr is rough; the PAW file's error in its metal's a is large", "HSE06": 8.03, "DD-PBE0": 7.67, "r²SCAN": 7.48, "PBEsol": 6.78}], "agreement": {"margin": 1.0, "all methods": {"on_each_member's_sign": {"agree": 9, "disagree": 0}, "on_each_pair's_order": {"agree": 29, "disagree": 2, "too_close_to_tell": 5}}, "DD-PBE0 against HSE06": {"on_each_member's_sign": {"agree": 9, "disagree": 0}, "on_each_pair's_order": {"agree": 33, "disagree": 0, "too_close_to_tell": 3}, "mean_difference": 3.66, "mean_absolute_difference_as_percent_of_the_mean_size": 3.0, "mean_absolute_difference_in_changes_between_members_as_percent_of_their_mean_size": 3.1}, "r²SCAN against HSE06": {"on_each_member's_sign": {"agree": 9, "disagree": 0}, "on_each_pair's_order": {"agree": 33, "disagree": 0, "too_close_to_tell": 3}, "mean_difference": -10.5, "mean_absolute_difference_as_percent_of_the_mean_size": 8.4, "mean_absolute_difference_in_changes_between_members_as_percent_of_their_mean_size": 7.7}, "PBEsol against HSE06": {"on_each_member's_sign": {"agree": 9, "disagree": 0}, "on_each_pair's_order": {"agree": 29, "disagree": 1, "too_close_to_tell": 6}, "mean_difference": 28.5, "mean_absolute_difference_as_percent_of_the_mean_size": 22.8, "mean_absolute_difference_in_changes_between_members_as_percent_of_their_mean_size": 25.2}}}, {"quantity": "the principal hyperfine coupling of ⁹¹Zr, for the shell and along the axis where it's largest in HSE06, in MHz", "methods_and_checks": ["These are calculated by DFT in VASP, in HSE06, a dielectric-dependent PBE0, r²SCAN and PBEsol, all at HSE06's static structure, with no spin–orbit coupling. Even in the hybrids, a small isotropic part can be off by tens of per cent or more for that reason, as each record's tests on radicals show. Each cell has one k-point. For the same spin density a coupling goes as 1/S. Against measured couplings, HSE06's median error in size was 7% for nuclei other than transition-metal guests' own, which passed our check, and 39% for those, which missed it: d³ and d⁵ ions were too small, and the d⁷ and d⁸ ions of Co, Ni and Cu too large."], "members": [{"member": "C_O, S = 1/2", "note": "on site 1 of O's 2 kinds (4 Zr at a mean 2.21 Å in the crystal); a small coupling of Zr is rough; the PAW file's error in its metal's a is large; never the lowest charge", "HSE06": -104.0, "DD-PBE0": -99.7, "r²SCAN": -98.1, "PBEsol": -88.0}, {"member": "Ca_Zr, S = 1/2", "note": "a small coupling of Zr is rough; never the lowest charge", "HSE06": 14.0, "DD-PBE0": 13.0, "r²SCAN": 11.7, "PBEsol": 9.63}, {"member": "F_O, S = 1", "note": "on site 2 of O's 2 kinds (3 Zr at a mean 2.09 Å in the crystal); a small coupling of Zr is rough; the PAW file's error in its metal's a is large", "HSE06": 2.4, "DD-PBE0": 2.83, "r²SCAN": 3.58, "PBEsol": 3.18}, {"member": "Hf_Zr, S = 1/2", "note": "a small coupling of Zr is rough; the PAW file's error in its metal's a is large", "HSE06": -4.79, "DD-PBE0": -5.18, "r²SCAN": -4.06, "PBEsol": -5.93}, {"member": "Mg_Zr, S = 1/2", "note": "a small coupling of Zr is rough; never the lowest charge", "HSE06": 12.8, "DD-PBE0": 11.7, "r²SCAN": 11.7, "PBEsol": 9.14}, {"member": "O_i, S = 1/2", "note": "a small coupling of Zr is rough; never the lowest charge", "HSE06": 16.1, "DD-PBE0": 15.3, "r²SCAN": 14.7, "PBEsol": 13.5}, {"member": "Si_Zr, S = 1/2", "note": "a small coupling of Zr is rough; the PAW file's error in its metal's a is large", "HSE06": -6.71, "DD-PBE0": -6.35, "r²SCAN": -4.28, "PBEsol": -4.88}, {"member": "Sr_Zr, S = 1/2", "note": "a small coupling of Zr is rough; never the lowest charge", "HSE06": 13.2, "DD-PBE0": 12.4, "r²SCAN": 11.6, "PBEsol": 9.73}, {"member": "v_O, S = 1/2", "note": "on site 2 of O's 2 kinds (3 Zr at a mean 2.09 Å in the crystal); a small coupling of Zr is rough; the PAW file's error in its metal's a is large", "HSE06": 40.3, "DD-PBE0": 35.9, "PBEsol": 25.7}]}]}